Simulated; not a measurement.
{"material": "P-3m1 Ni₂In₃(0001) on P6₃/mmc WSe₂(0001)", "family": "metals on semiconductors and insulators", "design": {"substrate": "WSe2", "film": "Ni2In3", "fit": 1}, "method": "One abrupt interface between two stoichiometric slabs in vacuum, at 0 K, with the film strained to the substrate. Indices are on the axes of each space group's standard setting. Each crystal was relaxed beforehand in r²SCAN+rVV10 in VASP. The learned potential PET-MAD ranked its faces and endings, and with D3 chose the arrangement, and but for magnetic metals and some other magnets set the film's thinning and inner displacements and each slab's far face, which DFT holds as they are. r²SCAN+rVV10 in our DFT code (PAW, 480 eV, dipole correction) relaxed up to 6 Å on each side of the interface, and the same atoms of each slab alone, for up to three pairs of endings. The values are those of the pair with the highest work of separation less the cost of its two cuts, which is the potential's less what the bare slabs gain in DFT. Band edges are those of the unstrained bulk crystals in HSE06, plus any spin–orbit shift from r²SCAN in VASP, lined up by the atoms' potentials in each slab's middle, and followed to the interface along any field there.", "check_against_measurements": {"summary": "The barriers were compared with published measurements on 249 pairs, whatever face was measured and with a pair's two barriers related by its measured gap, and were 0.45 eV off for electrons and 0.53 for holes (root mean square), with the largest misses on wide gaps. Their differences between two substrates under one metal beat predicting none, though for electrons only narrowly without the gaps of over 5 eV, but those between two metals on one substrate didn't: they were 0.44 eV off against 0.38, though 70% of those measured at 0.2 eV or more had the right sign. The works were compared with those of 62 pairs, mostly from liquid drops on ceramics or glass and then raised by 28% (the median by which the solid metals' calculated surface energies exceed their liquids' measured surface tensions), and were 0.76 J/m² too high on average, most of all on nitrides, SiC and diamond, and their differences were worse than predicting none (1.04 against 0.54 J/m²). The dipole is unchecked. Where two metals' barriers were calculated to differ by 0.65 eV or more, the measured difference was typically a third of that, so a ranking of metals is the calculation's, and may not hold in real contacts. The 25 electron barriers that were calculated at 0.6 eV or less, with 1.5 eV or more for holes, were 0.5 eV too low on average. About a fifth of the library was added after this comparison: most of its magnets, ordered alloys and semimetals, every crystal of over 24 atoms, and those with Pr, Nd or a noble gas. Eleven electron barriers with those metals, seven of them Cr's, were then 0.77 eV off, or 0.43 without Cr on BN, which was 2.2 eV too low. Three more were stopped unfinished.", "properties": {"electron barrier": {"bar": "missed, with an error in a change of substrate of 0.63 eV, against a bar of 0.40 and 1.31 for predicting no change", "least_change_taken_as_resolved": "0.65 eV"}, "hole barrier": {"bar": "missed, with an error in a change of substrate of 0.80 eV, against a bar of 0.40 and 1.71 for predicting no change", "least_change_taken_as_resolved": "0.8 eV"}}, "failed": {"a barrier's change between two metals on one substrate": "an error of 0.44 eV, against a bar of 0.40 and 0.38 for predicting no change", "work of separation": "an error in a change of 1.04 J/m², against a bar of 0.45 and 0.54 for predicting no change"}}, "known_limit": "Against measurements of liquid metals on crystals with a gap, this method's works of separation did worse than predicting no change. They are those of ideal, clean faces, and can be many times the measured ones, above all on diamond, SiC and nitrides.", "warnings": ["Nothing tests how far the two crystals would react in time, or whether this interface could be grown. Other faces, endings or oxygen contents can give very different values."], "substrate": {"formula": "WSe2", "space_group": "P6_3/mmc", "lattice_lengths_A": [3.299, 3.299, 13.083], "face": "(0001)", "cells_in_the_ending": 1, "outer_planes_before_relaxing": "Se, W at 1.7 Å", "on_the_relaxed_bare_face": "each element's outermost atom lies at a depth of 0.0 Å for Se and 1.7 Å for W", "hse06_gap_eV": 1.42, "r2scan_rvv10_gap_without_spin_orbit_coupling_eV": 1.12, "spin_orbit_coupling_included": true, "bare_ionisation_energy_eV": 5.12, "bare_electron_affinity_eV": 3.7}, "film": {"formula": "Ni2In3", "space_group": "P-3m1", "lattice_lengths_A": [4.377, 4.377, 5.264], "face": "(0001)", "cells_in_the_ending": 1, "outer_planes_before_relaxing": "In, Ni at 1.1 Å, In at 1.9 Å, Ni at 2.6 Å", "on_the_relaxed_bare_face": "each element's outermost atom lies at a depth of 0.0 Å for In and 1.1 Å for Ni", "note": "The lattice lengths are the unstrained crystal's, and the bare levels the strained film's.", "bare_work_function_eV": 4.35}, "fit": "4 cells of Ni₂In₃(0001) on 7 of WSe₂(0001), with [1-210] along [5-4-10], in 66.0 Å² and 144 atoms; the film is strained by −0.3% and −0.3% in the plane and +0.4% along its normal", "values": {"electron_barrier_eV": 0.47, "hole_barrier_eV": 0.94, "work_of_separation_J_per_m2": 0.43, "shortest_distance_across_A": 3.02, "interface_dipole_eV": 0.18}, "standard_errors": {}, "definitions": {"electron_barrier_eV": "The substrate's conduction edge less the Fermi level.", "hole_barrier_eV": "The Fermi level less the substrate's valence edge.", "work_of_separation_J_per_m2": "The energy to part the interface into two relaxed slabs, with the film still strained.", "shortest_distance_across_A": "The shortest distance between an atom of the substrate and one of the film.", "interface_dipole_eV": "How far joining raises the film's levels against the substrate's, from where a common vacuum level puts them."}, "search": ["the learned potential PET-MAD, with D3's dispersion, relaxed 32 placings, and has a work of separation of 0.64 J/m² for this one", "WSe₂ ends, before relaxing and in one cell of its face, in Se, W at 1.7 Å", "Ni₂In₃ ends, before relaxing and in one cell of its face, in In, Ni at 1.1 Å, In at 1.9 Å, Ni at 2.6 Å"], "other_endings": [], "bonding": "shortest distance across 3.02 Å (In–Se, the film's atom first); contacts within 1.17 times their covalent radii and 0.7 Å of both atoms' shortest: In–Se 1.5 per nm² at 3.02 Å", "structure": {"cell_A": [[-1.65, 8.572, 0.0], [-6.599, -5.715, 0.0], [0.0, 0.0, 53.76]], "symbols": "Se W Se Se W Se Se W Se Se W Se Se W Se Se W Se Se W Se Se W Se Se W Se Se W Se Se W Se Se W Se Se W Se Se W Se Se W Se Se W Se Se W Se Se W Se Se W Se Se W Se Se W Se Se W Se Se W Se Se W Se Se W Se Se W Se Se W Se Se W Se In Ni In Ni In In Ni In Ni In In Ni In Ni In In Ni In Ni In In Ni In Ni In In Ni In Ni In In Ni In Ni In In Ni In Ni In In Ni In Ni In In Ni In Ni In In Ni In Ni In In Ni In Ni In", "substrate_atoms": 84, "positions_from_the_learned_potential_A": [[-3.29, -1.91, 6.8], [-4.95, -0.96, 8.47], [-3.3, -1.91, 10.13], [-4.95, -0.95, 13.44], [-3.3, -1.9, 15.11], [-4.95, -0.95, 16.77], [-3.3, -1.9, 19.98], [-4.95, -0.95, 21.65], [-3.3, -1.9, 23.32], [-4.95, -0.96, 26.63], [-3.3, -1.91, 28.29], [-4.95, -0.96, 29.94], [-4.94, 0.95, 6.8], [-6.59, 1.9, 8.47], [-4.95, 0.95, 10.13], [-6.6, 1.9, 13.44], [-4.95, 0.95, 15.11], [-6.6, 1.9, 16.77], [-4.95, 0.95, 19.98], [-6.6, 1.9, 21.65], [-4.95, 0.95, 23.32], [-6.6, 1.89, 26.61], [-4.95, 0.95, 28.28], [-6.6, 1.9, 29.96], [-1.64, 0.95, 6.8], [-3.3, 1.9, 8.47], [-1.65, 0.95, 10.13], [-3.3, 1.9, 13.44], [-1.65, 0.95, 15.11], [-3.3, 1.9, 16.77], [-1.65, 0.95, 19.98], [-3.3, 1.9, 21.65], [-1.65, 0.95, 23.32], [-3.3, 1.9, 26.62], [-1.65, 0.96, 28.29], [-3.3, 1.89, 29.95], [-3.29, 3.8, 6.8], [-4.95, 4.76, 8.47], [-3.3, 3.8, 10.13], [-4.95, 4.76, 13.44], [-3.3, 3.81, 15.11], [-4.95, 4.76, 16.77], [-3.3, 3.81, 19.98], [-4.95, 4.76, 21.65], [-3.3, 3.81, 23.32], [-4.95, 4.76, 26.62], [-3.29, 3.8, 28.29], [-4.95, 4.75, 29.93], [-6.59, 3.8, 6.8], [-6.59, -3.82, 8.47], [-6.59, 3.8, 10.13], [-6.6, -3.81, 13.44], [-6.6, 3.81, 15.11], [-6.6, -3.81, 16.77], [-6.6, 3.81, 19.98], [-6.6, -3.81, 21.65], [-6.6, 3.81, 23.32], [-6.6, -3.81, 26.62], [-6.6, 3.79, 28.29], [-6.6, -3.81, 29.95], [-6.59, -1.91, 6.8], [-1.65, 4.76, 8.47], [-6.59, -1.91, 10.13], [-1.65, 4.76, 13.44], [-6.6, -1.9, 15.11], [-1.65, 4.76, 16.77], [-6.6, -1.9, 19.98], [-1.65, 4.76, 21.65], [-6.6, -1.9, 23.32], [-1.65, 4.76, 26.62], [-6.61, -1.91, 28.29], [-1.66, 4.76, 29.95], [-1.64, 6.66, 6.8], [-1.65, -0.96, 8.47], [-1.65, 6.66, 10.13], [-1.65, -0.95, 13.44], [-1.65, 6.67, 15.11], [-1.65, -0.95, 16.77], [-1.65, 6.67, 19.98], [-1.65, -0.95, 21.65], [-1.65, 6.67, 23.32], [-1.65, -0.95, 26.62], [-1.64, 6.66, 28.28], [-1.64, -0.95, 29.94], [-3.94, 2.47, 46.96], [-1.46, 2.94, 45.87], [-2.29, 0.56, 45.16], [-3.94, 2.46, 44.3], [-1.47, 2.94, 43.25], [-3.94, 2.46, 41.7], [-1.47, 2.94, 40.58], [-2.29, 0.56, 39.83], [-3.94, 2.46, 39.09], [-1.47, 2.94, 37.96], [-3.92, 2.46, 36.42], [-1.47, 2.93, 35.33], [-2.29, 0.55, 34.47], [-3.95, 2.45, 33.83], [-1.48, 2.94, 32.67], [-6.41, -4.68, 46.96], [-5.59, 4.37, 45.87], [-6.41, 1.99, 45.16], [-6.41, -4.68, 44.3], [-5.59, 4.37, 43.25], [-6.42, -4.68, 41.7], [-5.59, 4.37, 40.58], [-6.42, 1.98, 39.83], [-6.42, -4.68, 39.09], [-5.59, 4.37, 37.96], [-6.43, -4.66, 36.42], [-5.58, 4.38, 35.37], [-6.41, 1.99, 34.6], [-6.41, -4.69, 33.83], [-5.61, 4.3, 32.74], [-3.11, -1.82, 46.96], [-2.29, 7.23, 45.87], [-3.11, 4.84, 45.16], [-3.11, -1.82, 44.3], [-2.29, 7.22, 43.25], [-3.12, -1.83, 41.7], [-2.29, 7.22, 40.58], [-3.12, 4.84, 39.83], [-3.12, -1.83, 39.09], [-2.29, 7.22, 37.96], [-3.12, -1.83, 36.44], [-2.31, 7.22, 35.36], [-3.12, 4.84, 34.47], [-3.11, -1.83, 33.88], [-2.2, 7.24, 32.71], [-7.24, -0.39, 46.96], [-4.76, 0.08, 45.87], [-5.59, -2.3, 45.16], [-7.24, -0.39, 44.3], [-4.77, 0.08, 43.25], [-7.24, -0.4, 41.7], [-4.77, 0.08, 40.58], [-5.59, -2.3, 39.83], [-7.24, -0.4, 39.09], [-4.77, 0.08, 37.96], [-7.25, -0.42, 36.42], [-4.76, 0.07, 35.36], [-5.59, -2.3, 34.46], [-7.24, -0.38, 33.83], [-4.81, 0.13, 32.72]], "relaxed_positions_A": [[-3.29, -1.91, 6.8], [-4.95, -0.96, 8.47], [-3.3, -1.91, 10.13], [-4.95, -0.95, 13.44], [-3.3, -1.9, 15.11], [-4.95, -0.95, 16.77], [-3.3, -1.9, 19.98], [-4.95, -0.95, 21.65], [-3.3, -1.9, 23.32], [-4.95, -0.97, 26.55], [-3.3, -1.92, 28.22], [-4.95, -0.96, 29.88], [-4.94, 0.95, 6.8], [-6.59, 1.9, 8.47], [-4.95, 0.95, 10.13], [-6.6, 1.9, 13.44], [-4.95, 0.95, 15.11], [-6.6, 1.9, 16.77], [-4.95, 0.95, 19.98], [-6.6, 1.9, 21.65], [-4.95, 0.95, 23.32], [-6.6, 1.89, 26.55], [-4.94, 0.94, 28.21], [-6.6, 1.89, 29.89], [-1.64, 0.95, 6.8], [-3.3, 1.9, 8.47], [-1.65, 0.95, 10.13], [-3.3, 1.9, 13.44], [-1.65, 0.95, 15.11], [-3.3, 1.9, 16.77], [-1.65, 0.95, 19.98], [-3.3, 1.9, 21.65], [-1.65, 0.95, 23.32], [-3.3, 1.89, 26.54], [-1.64, 0.94, 28.21], [-3.29, 1.89, 29.88], [-3.29, 3.8, 6.8], [-4.95, 4.76, 8.47], [-3.3, 3.8, 10.13], [-4.95, 4.76, 13.44], [-3.3, 3.81, 15.11], [-4.95, 4.76, 16.77], [-3.3, 3.81, 19.98], [-4.95, 4.76, 21.65], [-3.3, 3.81, 23.32], [-4.95, 4.75, 26.55], [-3.3, 3.78, 28.21], [-4.95, 4.74, 29.88], [-6.59, 3.8, 6.8], [-6.59, -3.82, 8.47], [-6.59, 3.8, 10.13], [-6.6, -3.81, 13.44], [-6.6, 3.81, 15.11], [-6.6, -3.81, 16.77], [-6.6, 3.81, 19.98], [-6.6, -3.81, 21.65], [-6.6, 3.81, 23.32], [-6.6, -3.82, 26.54], [-6.61, 3.79, 28.21], [-6.6, -3.82, 29.88], [-6.59, -1.91, 6.8], [-1.65, 4.76, 8.47], [-6.59, -1.91, 10.13], [-1.65, 4.76, 13.44], [-6.6, -1.9, 15.11], [-1.65, 4.76, 16.77], [-6.6, -1.9, 19.98], [-1.65, 4.76, 21.65], [-6.6, -1.9, 23.32], [-1.65, 4.75, 26.54], [-6.61, -1.92, 28.21], [-1.65, 4.74, 29.88], [-1.64, 6.66, 6.8], [-1.65, -0.96, 8.47], [-1.65, 6.66, 10.13], [-1.65, -0.95, 13.44], [-1.65, 6.67, 15.11], [-1.65, -0.95, 16.77], [-1.65, 6.67, 19.98], [-1.65, -0.95, 21.65], [-1.65, 6.67, 23.32], [-1.65, -0.97, 26.55], [-1.64, 6.65, 28.21], [-1.64, -0.96, 29.88], [-3.94, 2.48, 47.05], [-1.47, 2.95, 45.96], [-2.29, 0.56, 45.25], [-3.94, 2.47, 44.39], [-1.47, 2.94, 43.35], [-3.94, 2.47, 41.79], [-1.47, 2.94, 40.67], [-2.29, 0.56, 39.92], [-3.94, 2.47, 39.18], [-1.47, 2.94, 38.06], [-3.94, 2.47, 36.48], [-1.47, 2.94, 35.44], [-2.29, 0.56, 34.58], [-3.94, 2.47, 33.85], [-1.47, 2.96, 32.81], [-6.41, -4.67, 47.05], [-5.59, 4.38, 45.96], [-6.41, 1.99, 45.25], [-6.42, -4.67, 44.39], [-5.59, 4.37, 43.35], [-6.42, -4.68, 41.79], [-5.59, 4.37, 40.67], [-6.42, 1.99, 39.92], [-6.42, -4.68, 39.18], [-5.59, 4.37, 38.06], [-6.42, -4.67, 36.48], [-5.59, 4.37, 35.44], [-6.41, 1.99, 34.59], [-6.41, -4.68, 33.86], [-5.59, 4.38, 32.81], [-3.11, -1.81, 47.05], [-2.29, 7.24, 45.96], [-3.11, 4.85, 45.25], [-3.12, -1.82, 44.39], [-2.29, 7.23, 43.35], [-3.12, -1.82, 41.79], [-2.29, 7.23, 40.67], [-3.12, 4.85, 39.92], [-3.12, -1.82, 39.18], [-2.29, 7.23, 38.06], [-3.12, -1.81, 36.49], [-2.29, 7.22, 35.44], [-3.12, 4.85, 34.58], [-3.12, -1.81, 33.9], [-2.3, 7.24, 32.81], [-7.24, -0.38, 47.05], [-4.76, 0.09, 45.96], [-5.59, -2.29, 45.25], [-7.24, -0.39, 44.39], [-4.77, 0.09, 43.35], [-7.24, -0.39, 41.79], [-4.77, 0.09, 40.67], [-5.59, -2.29, 39.92], [-7.24, -0.39, 39.18], [-4.77, 0.09, 38.06], [-7.24, -0.39, 36.48], [-4.77, 0.08, 35.44], [-5.59, -2.29, 34.58], [-7.24, -0.38, 33.86], [-4.77, 0.07, 32.81]], "largest_force_eV_per_A": 0.028}, "run_times": ["structure search with the learned potential PET-MAD and D3 (144 atoms): 191 s on 16 vCPUs (AMD EPYC).", "r²SCAN+rVV10 potentials and edges of a bulk crystal in our DFT code (6 atoms): 6 s on 16 vCPUs (AMD EPYC).", "HSE06 band edges of a bulk crystal in our DFT code (6 atoms): 15 s on 16 vCPUs (AMD EPYC).", "r²SCAN+rVV10 relaxation of a slab in our DFT code, 3 runs (60 to 144 atoms): 34 to 677 s each on 16 vCPUs (Intel Xeon).", "r²SCAN+rVV10 single point of a slab in our DFT code, 3 runs (60 to 144 atoms): 109 to 1,097 s each on 16 vCPUs (Intel Xeon)."]}